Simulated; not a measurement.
{"series": "Core-level shifts of Al in zinc-blende ZnS", "what_changes": "its site, its partner and the charge", "about": "These values are gathered from the members' own records, and the series may have further members that aren't given here. A pair of members is compared in the methods that have both. The methods disagree on it if two put it in opposite orders, each by more than any stated margin, and it's otherwise too close to tell if one is within that margin. Signs are counted likewise. A percentage is null where the mean size is within the margin. Agreement between methods doesn't show that they're right.", "quantities": [{"quantity": "its Al 2p shift, against the line of Al_Zn(+1) in the same crystal, in eV", "methods_and_checks": ["Each is a ΔSCF shift in VASP, with a whole core hole, on r²SCAN's structure in a cell of 216 sites, and is positive for a higher binding energy. A small v is a vacancy. This method missed its lab check: r²SCAN's shifts of hosts' atoms were a mean 56% off those measured for the same bonds at surfaces, at interfaces and in films, mostly too large at charged defects and too small at neutral ones, and its shifts of guests were 89% off. That of Si–H in silicon had the wrong sign, and no metal's line was checked. In our tests on a few gas molecules, the frozen core of this PAW file for Al put two Al 2p shifts a mean 0.15 eV (12%) off all-electron ΔSCF's in PySCF."], "members": [{"member": "Ag_Zn–Al_Zn(0)", "note": "The Al has 4 S at 2.23 to 2.28 Å.", "r²SCAN": -0.49, "HSE06": -0.49, "PBEsol": -0.47}, {"member": "Al_Zn–Al_Zn(0)", "note": "The Al has 4 S at 2.32 to 2.80 Å and 1 Al at 2.56 Å.", "r²SCAN": -1.57, "HSE06": -1.53, "PBEsol": -1.39}, {"member": "Al_Zn–H_i(0)", "note": "The Al has 1 H at 1.64 Å and 4 S at 2.32 to 2.56 Å.", "r²SCAN": -1.08, "HSE06": -1.08, "PBEsol": -1.04}, {"member": "Al_Zn–Na_Zn(0)", "note": "The Al has 4 S at 2.22 to 2.29 Å.", "r²SCAN": -0.46, "HSE06": -0.47, "PBEsol": -0.44}, {"member": "Al_Zn–v_S(-1)", "note": "The Al has 3 S at 2.32 to 2.43 Å and 1 Zn at 2.49 Å.", "r²SCAN": -1.81, "HSE06": -1.84, "PBEsol": -1.61}, {"member": "Al_Zn–v_Zn(-1)", "note": "The Al has 4 S at 2.21 to 2.30 Å.", "r²SCAN": -0.92, "HSE06": -0.94, "PBEsol": -0.88}], "agreement": {"margin": 0.1, "all methods": {"on_each_member's_sign": {"agree": 6, "disagree": 0}, "on_each_pair's_order": {"agree": 14, "disagree": 0, "too_close_to_tell": 1}}, "HSE06 against r²SCAN": {"on_each_member's_sign": {"agree": 6, "disagree": 0}, "on_each_pair's_order": {"agree": 14, "disagree": 0, "too_close_to_tell": 1}, "mean_difference": -0.00333, "mean_absolute_difference_as_percent_of_the_mean_size": 1.6, "mean_absolute_difference_in_changes_between_members_as_percent_of_their_mean_size": 4.1}, "PBEsol against r²SCAN": {"on_each_member's_sign": {"agree": 6, "disagree": 0}, "on_each_pair's_order": {"agree": 14, "disagree": 0, "too_close_to_tell": 1}, "mean_difference": 0.0833, "mean_absolute_difference_as_percent_of_the_mean_size": 7.9, "mean_absolute_difference_in_changes_between_members_as_percent_of_their_mean_size": 13.6}}}]}